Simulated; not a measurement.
{"formula": "Ca2Bi2O7", "space_group": "Imma", "property": "surface energy and band edges", "of": {"face": "(0 1 0)", "termination": "half a plane of O, with half a plane of CaBi at 1.03 Å, half a plane of O at 2.07 Å and 2 O at 2.29 Å beneath it as cut"}, "method": {"name": "r²SCAN on a slab", "program": "dft"}, "notes": ["The cut isn't flat, but goes round some atoms.", "The cut breaks 17.1 Ca–O (2.51 to 2.88 Å) and 6.8 Bi–O (2.13 Å) bonds per nm², for the two new faces together.", "The slab is bare and stoichiometric. A learned potential (PET-OMat) chose its cut and starting positions, from which r²SCAN relaxed it, with its middle held.", "The values leave out spin–orbit coupling."], "caution": "Some of these results are doubtful; see the notes after them.", "structure": {"cell": {"a": 7.655, "b": 10.629, "c": 7.642}, "sites": [["Ca", "4a", 0, 0, 0], ["Ca", "4c", 0.25, 0.25, 0.25], ["Bi", "4b", 0, 0, 0.5], ["Bi", "4d", 0.25, 0.25, 0.75], ["O", "4e", 0, 0.25, 0.8531], ["O", "8h", 0, 0.0971, 0.2641], ["O", "16j", 0.2177, 0.1182, 0.5525]], "relaxed_in": "r²SCAN", "starting_structure": "a guess, made by putting other elements into another crystal's structure, and relaxing or resizing it with learned potentials", "slab": {"atoms": 44, "thickness_A": 10.6, "surface_cell": {"a": 7.64, "b": 7.66, "gamma": 90.0}}}, "values": {"surface_energy_J_per_m2": null, "ionisation_energy_eV": null, "electron_affinity_eV": null}, "ground_state": {"method": "r²SCAN", "program": "dft", "energy_above_hull_meV_per_atom": 0, "magnetic_order": "none"}, "notes_on_the_results": {"notes": ["More than 3.5 Å below the face, neighbouring atoms move 1.0 Å against each other as the slab relaxes, so it may no longer be a piece of this crystal. So its figures are unreliable, and none is given as a value.", "The remaining notes are on the crystal's structure and ground state.", "At its size, the gap in r²SCAN is typically 20 to 40% too narrow, by our tests, and can be under half the real one."], "on_the_method": {"known_error": "None applies, since it gives no value."}}, "run_times": {"this_property": ["The learned potential PET-OMat, first guess at the structure, which DFT may not use (22 atoms): 13 s on 4 vCPUs (AMD EPYC).", "The learned potential PET-OMat, screening and relaxations of candidate slabs, 4 runs (at most 128 atoms): from 1.7 min (1 face) to 13 min (12 faces) on 16 vCPUs, summing to 27 min.", "r²SCAN single point, 28 runs: from 15 s (44 atoms, 24 k-points) to 19 min (132 atoms, 40 k-points, cell with vacuum) on 16 vCPUs (AMD EPYC), summing to 1.8 h.", "r²SCAN single point, 4 runs: from 19 s (22 atoms, 42 k-points) to 77 s (44 atoms, 9 k-points, cell with vacuum) on 4 vCPUs (AMD EPYC), summing to 2.3 min.", "r²SCAN relaxation in a fixed cell, 6 runs (cell with vacuum): from 48 s (44 atoms, 9 k-points, 6 steps) to 9.1 min (110 atoms, 20 k-points, 9 steps) on 16 vCPUs (AMD EPYC), summing to 21 min.", "r²SCAN single point with band energies, 2 runs (bands at 17 k-points, cell with vacuum): 6.8 min (132 atoms, 12 k-points) and 10 min (110 atoms, 40 k-points) on 16 vCPUs (AMD EPYC).", "r²SCAN single point with band energies, 2 runs (22 atoms, bands at 1 k-point): 16 s (3×3×3 k-mesh) and 20 s (48 k-points) on 4 vCPUs (AMD EPYC).", "HSE06 single point with band energies (22 atoms, 48 k-points, bands at 1 k-point): 38 s on 16 vCPUs (AMD EPYC).", "HSE06 single point (88 atoms, 6 k-points, cell with vacuum): 57 min on 32 vCPUs (AMD EPYC).", "HSE06 single point (66 atoms, 6 k-points, cell with vacuum): 50 min on 16 vCPUs (AMD EPYC).", "Together these used 91 vCPU-hours.", "These runs were for 8 cuts of its faces together."]}}